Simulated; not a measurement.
{"material": "amorphous Sr₄₉Si₃₇Sc₁₄ oxide", "family": "silicate, aluminate and oxynitride glasses", "design": {"Al": 0, "Mg": 0, "Sr": 49, "La": 0, "Y": 0, "Sc": 14, "Ta": 0, "Ti": 0, "nitrogen": 0}, "nominal_atomic_percent": {"Sr": 20.08, "Si": 15.16, "Sc": 5.74, "O": 59.02}, "method": "One small cell of this glass, which a learned potential quenched from the melt. r²SCAN in the DFT code relaxed the atoms without spin, in a cell whose volume the potential had set, and HSE06 was run on the result. A gap lies between a cell's highest filled and lowest empty levels at Γ, so tail and defect states count. The formation energy is from the elements' crystals and O₂ and N₂ molecules, with no correction. The quench is many orders of magnitude faster than any real melt's, and the glass has no hydrogen or pores, so a deposited film may be denser or lighter. This composition may crystallise or unmix when it is really melted.", "check_against_measurements": "None of these values has been checked against measurements.", "atoms_in_the_cell": {"O": 46, "Sc": 4, "Si": 12, "Sr": 16}, "shows_crystalline_order": false, "formation_energy_ev_per_atom": -3.231, "r2scan_gap_ev": 4.264, "hse06_gap_ev": 5.283, "relaxation": {"converged": true, "steps": 8, "energy_change_ev": -0.099, "largest_force_left_ev_per_angstrom": 0.035}, "structure_from_the_learned_potential": {"cubic_cell_side_angstrom": 10.589, "positions_angstrom": {"O": [[0.423, 6.036, 7.616], [2.792, 4.57, 6.406], [8.064, 9.403, 3.131], [1.858, 1.518, 7.932], [6.519, 0.78, 1.535], [4.066, 0.121, 2.553], [4.171, 8.438, 8.154], [10.412, 5.539, 4.794], [8.937, 3.121, 0.437], [4.119, 4.43, 9.794], [6.222, 8.205, 9.751], [5.017, 3.154, 6.19], [2.788, 7.728, 2.527], [8.949, 7.315, 8.927], [4.582, 3.134, 1.466], [5.266, 5.803, 6.605], [5.497, 7.901, 2.14], [7.801, 4.684, 4.349], [0.814, 7.786, 9.475], [0.941, 1.255, 4.897], [8.302, 10.501, 8.994], [0.538, 2.906, 9.663], [6.205, 0.821, 4.46], [4.539, 10.415, 9.887], [9.702, 8.561, 1.312], [1.524, 3.057, 3.059], [1.978, 7.748, 5.764], [6.686, 10.351, 6.892], [4.338, 4.843, 4.287], [10.307, 9.226, 6.945], [4.066, 0.279, 5.991], [10.348, 5.329, 10.185], [8.632, 1.569, 6.844], [2.638, 1.656, 10.479], [6.43, 4.945, 0.82], [10.437, 8.509, 4.009], [3.974, 5.722, 1.443], [6.582, 1.97, 8.435], [9.117, 3.973, 8.343], [8.677, 6.78, 3.032], [8.393, 6.916, 5.647], [5.641, 8.946, 4.927], [0.492, 0.133, 9.759], [3.735, 8.026, 0.11], [0.921, 0.462, 2.352], [9.53, 1.906, 3.218]], "Sc": [[0.045, 7.456, 5.999], [4.573, 1.077, 0.92], [6.046, 9.96, 2.916], [9.86, 9.268, 8.823]], "Si": [[9.288, 8.352, 2.872], [9.698, 3.786, 9.804], [7.575, 0.859, 7.868], [4.059, 7.37, 1.593], [0.576, 1.732, 3.345], [4.364, 4.608, 5.912], [1.373, 1.484, 9.47], [4.76, 8.833, 9.616], [4.899, 4.542, 0.634], [10.405, 6.54, 9.032], [8.873, 5.878, 4.46], [5.588, 10.435, 5.626]], "Sr": [[4.261, 2.204, 8.292], [8.982, 0.591, 0.988], [7.695, 6.965, 0.518], [7.424, 3.159, 2.375], [7.332, 3.747, 6.8], [2.053, 3.829, 0.869], [2.308, 9.757, 7.299], [3.002, 6.316, 8.109], [9.194, 0.124, 5.052], [1.519, 9.182, 0.835], [2.293, 9.625, 4.046], [6.731, 7.82, 7.388], [0.49, 3.28, 6.69], [3.896, 2.202, 4.131], [6.018, 6.622, 4.185], [2.123, 5.824, 4.095]]}}, "structure_relaxed_by_dft": {"cubic_cell_side_angstrom": 10.589, "positions_angstrom": {"O": [[0.448, 6.05, 7.621], [2.795, 4.54, 6.454], [8.066, 9.4, 3.099], [1.875, 1.499, 7.889], [6.522, 0.795, 1.545], [4.091, 0.107, 2.528], [4.174, 8.404, 8.162], [10.4, 5.566, 4.806], [8.996, 3.146, 0.424], [4.124, 4.433, 9.836], [6.231, 8.211, 9.746], [5.02, 3.149, 6.167], [2.757, 7.738, 2.522], [8.984, 7.332, 8.931], [4.581, 3.116, 1.499], [5.257, 5.771, 6.639], [5.467, 7.885, 2.153], [7.797, 4.693, 4.341], [0.847, 7.816, 9.458], [0.968, 1.215, 4.841], [8.289, 10.49, 8.998], [0.561, 2.93, 9.575], [6.204, 0.788, 4.479], [4.494, 10.373, 9.913], [9.743, 8.566, 1.319], [1.515, 3.087, 3.066], [1.967, 7.75, 5.737], [6.623, 10.346, 6.952], [4.303, 4.858, 4.32], [10.333, 9.224, 6.958], [4.056, 0.278, 5.976], [10.392, 5.344, 10.176], [8.587, 1.548, 6.848], [2.634, 1.671, 10.442], [6.413, 4.959, 0.873], [10.422, 8.543, 4.025], [3.933, 5.695, 1.506], [6.575, 1.973, 8.488], [9.119, 4.014, 8.32], [8.695, 6.783, 3.018], [8.365, 6.936, 5.64], [5.635, 8.924, 4.976], [0.498, 0.156, 9.727], [3.742, 7.961, 0.105], [0.918, 0.504, 2.29], [9.531, 1.923, 3.22]], "Sc": [[0.06, 7.449, 6.005], [4.61, 1.072, 0.907], [6.053, 9.981, 2.925], [9.853, 9.284, 8.808]], "Si": [[9.302, 8.36, 2.867], [9.723, 3.814, 9.769], [7.551, 0.858, 7.898], [4.035, 7.351, 1.609], [0.576, 1.743, 3.319], [4.351, 4.6, 5.932], [1.384, 1.493, 9.421], [4.752, 8.805, 9.624], [4.884, 4.537, 0.685], [10.441, 6.571, 9.031], [8.855, 5.9, 4.47], [5.578, 10.411, 5.648]], "Sr": [[4.256, 2.193, 8.259], [9.005, 0.58, 0.998], [7.686, 6.98, 0.527], [7.487, 3.184, 2.353], [7.325, 3.717, 6.795], [2.022, 3.793, 0.853], [2.333, 9.721, 7.301], [3.022, 6.28, 8.176], [9.171, 0.125, 5.043], [1.556, 9.236, 0.808], [2.254, 9.63, 4.031], [6.697, 7.791, 7.384], [0.514, 3.326, 6.699], [3.901, 2.205, 4.109], [5.997, 6.629, 4.203], [2.098, 5.794, 4.033]]}}, "run_times": ["a learned potential's quench at 7 K/ps in LAMMPS, 4 melts to a run, 4 runs (398 to 400 atoms): 3,008 to 3,203 s each on 4 vCPUs (AMD EPYC).", "a learned potential's quench of 6 small cells in LAMMPS (78 atoms): 189 s on 4 vCPUs (AMD EPYC).", "r²SCAN relaxation, 6 runs (78 to 83 atoms): 45 to 90 s each on 16 vCPUs (Intel Xeon).", "r²SCAN single point, 6 runs (78 to 83 atoms): 7 to 15 s each on 16 vCPUs (Intel Xeon).", "HSE06 single point, 6 runs (78 to 83 atoms): 20 to 43 s each on 16 vCPUs (AMD EPYC, Intel Xeon)."]}